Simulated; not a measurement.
{"series": "Wet etching by water, helped by H₃PO₄, with 3 further water molecules: Si(OSiH₃)–OSiH₃, with OH or F on the centre", "what_changes": "the number of F groups on the centre", "about": "These values are gathered from the members' own records, and the series may have further members that aren't given here. A pair of members is compared in the methods that have both. The methods disagree on it if two put it in opposite orders, each by more than any stated margin, and it's otherwise too close to tell if one is within that margin. Signs are counted likewise. A percentage is null where the mean size is within the margin. Agreement between methods doesn't show that they're right.", "quantities": [{"quantity": "the free-energy barrier at 25 °C, in kJ/mol, as the largest rise from the separate reactants, their complex or an intermediate", "methods_and_checks": ["Each cluster is a free molecule, whose name gives the bond that breaks after a dash, or as atoms 1 and 2 of its SMILES, and one step's rate isn't a film's etch rate. The functionals' values are def2-TZVPD single points by PySCF 2.15.1, in SMD water unless another continuum is named, on B3LYP-D4's structures, which a learned potential proposed, and with B3LYP-D4's vibrations. Any CCSD(T) is Psi4 1.11's DLPNO, with MP2's correction to the basis limit and ωB97M-V's solvation. The separate reactants are the cluster alone, and the etchant with its waters, each at 1 mol/L but for water, which is pure. Every method's barrier is along the path whose top is the lowest found by ωB97M-V, though it may start from a minimum beside that path, and every method's highest free energy is on that same path, which needn't be the lowest by the other methods. These calculations missed their check against measurements. ωB97M-V's barriers are 13 kJ/mol (17%) off on average for molecules in water, and order 49 of 53 clearly different pairs rightly, but its differences are about as far off as the measured ones are large. Against films' etch rates it's 27 kJ/mol (30%) off for Si, Ge and their compounds, and 44 (54%) too low for metals' oxides. It orders only 24 of 35 clear pairs of films rightly, and wrongly makes nitride faster than silica in dilute HF, and Ge slower than Si in H₂O₂.", "Water's own path also runs in such a bath, so a barrier above water's doesn't mean that this etchant slows the step."], "members": [{"member": "Si(OSiH₃)(OH)₂–OSiH₃", "note": "Associative.", "ωB97M-V": 87.7, "PBE0-D3(BJ)": 80.7, "r²SCAN-D4": 72.6, "LC-ωPBE-D3(BJ)": 83.3, "ωB97M-V in C-PCM": 90.9}, {"member": "Si(OSiH₃)(OH)F–OSiH₃", "note": "Associative.", "ωB97M-V": 64.5, "PBE0-D3(BJ)": 64.9, "r²SCAN-D4": 59.3, "LC-ωPBE-D3(BJ)": 66.0, "ωB97M-V in C-PCM": 70.5}, {"member": "Si(OSiH₃)F₂–OSiH₃", "note": "Associative.", "PBE0-D3(BJ)": 55.8, "r²SCAN-D4": 50.3, "LC-ωPBE-D3(BJ)": 56.4, "ωB97M-V in C-PCM": 59.0}]}, {"quantity": "the path's highest free energy above the separate reactants at 25 °C, in kJ/mol", "methods_and_checks": ["Each cluster is a free molecule, whose name gives the bond that breaks after a dash, or as atoms 1 and 2 of its SMILES, and one step's rate isn't a film's etch rate. The functionals' values are def2-TZVPD single points by PySCF 2.15.1, in SMD water unless another continuum is named, on B3LYP-D4's structures, which a learned potential proposed, and with B3LYP-D4's vibrations. Any CCSD(T) is Psi4 1.11's DLPNO, with MP2's correction to the basis limit and ωB97M-V's solvation. The separate reactants are the cluster alone, and the etchant with its waters, each at 1 mol/L but for water, which is pure. Every method's barrier is along the path whose top is the lowest found by ωB97M-V, though it may start from a minimum beside that path, and every method's highest free energy is on that same path, which needn't be the lowest by the other methods. These calculations missed their check against measurements. ωB97M-V's barriers are 13 kJ/mol (17%) off on average for molecules in water, and order 49 of 53 clearly different pairs rightly, but its differences are about as far off as the measured ones are large. Against films' etch rates it's 27 kJ/mol (30%) off for Si, Ge and their compounds, and 44 (54%) too low for metals' oxides. It orders only 24 of 35 clear pairs of films rightly, and wrongly makes nitride faster than silica in dilute HF, and Ge slower than Si in H₂O₂.", "Water's own path also runs in such a bath, so a barrier above water's doesn't mean that this etchant slows the step."], "members": [{"member": "Si(OSiH₃)(OH)₂–OSiH₃", "ωB97M-V": 87.7, "PBE0-D3(BJ)": 80.7, "r²SCAN-D4": 72.6, "LC-ωPBE-D3(BJ)": 83.3, "ωB97M-V in C-PCM": 90.9}, {"member": "Si(OSiH₃)(OH)F–OSiH₃", "ωB97M-V": 64.5, "PBE0-D3(BJ)": 64.9, "r²SCAN-D4": 59.3, "LC-ωPBE-D3(BJ)": 66.0, "ωB97M-V in C-PCM": 70.5}, {"member": "Si(OSiH₃)F₂–OSiH₃", "PBE0-D3(BJ)": 55.8, "r²SCAN-D4": 50.3, "LC-ωPBE-D3(BJ)": 56.4, "ωB97M-V in C-PCM": 59.0}]}]}